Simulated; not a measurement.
{"material": "Pnma LaBO₃(101) on Cmc2₁ Si₂N₂O(110)", "family": "junctions of semiconductors and insulators", "design": {"substrate": "Si2N2O", "film": "LaBO3", "fit": 1}, "method": "One abrupt interface between two stoichiometric slabs in vacuum, at 0 K, with the film strained to the substrate. Indices are on the axes of each space group's standard setting. Each crystal was relaxed beforehand in r²SCAN+rVV10 in VASP. The learned potential PET-MAD ranked its faces and endings, and with D3 chose the arrangement, and but for magnetic metals and some other magnets set the film's thinning and inner displacements and each slab's far face, which DFT holds as they are. r²SCAN+rVV10 in our DFT code (PAW, 480 eV, dipole correction) relaxed up to 6 Å on each side of the interface, and the same atoms of each slab alone, for up to three pairs of endings. The values are those of the pair with the highest work of separation less the cost of its two cuts, which is the potential's less what the bare slabs gain in DFT. Band edges are those of the unstrained bulk crystals in HSE06, plus any spin–orbit shift from r²SCAN in VASP, lined up by the atoms' potentials in each slab's middle, and followed to the interface along any field there.", "check_against_measurements": {"summary": "The valence offsets were compared with published measurements on 103 pairs, whatever face was measured, and the conduction offsets on 40, many of them derived from measured gaps. They were 0.91 and 0.93 eV off (root mean square). Half of the valence offsets were within 0.38 eV, but 19 missed by over 1 eV, and the worst by 3.9 eV. Sorted afterwards, those with a face that is said to be made neutral by a partly filled plane, or with a warning of a field, did no better than predicting no change, and those with a gap of over 6 eV were about 1.2 eV off. The work and the dipole are unchecked. About a fifth of the library was added after this comparison: most of its magnets, ordered alloys and semimetals, every crystal of over 24 atoms, and those with Pr, Nd or a noble gas.", "properties": {"valence offset": {"bar": "missed, with a mean error in a change of 0.92 eV, against a bar of 0.35 and 1.76 for predicting no change", "least_change_taken_as_resolved": "0.95 eV"}, "conduction offset": {"bar": "missed, with a mean error in a change of 0.70 eV, against a bar of 0.35 and 1.42 for predicting no change", "least_change_taken_as_resolved": "0.95 eV"}}}, "warnings": ["Nothing tests how far the two crystals would react in time, or whether this interface could be grown. Other faces, endings or oxygen contents can give very different values."], "substrate": {"formula": "Si2N2O", "space_group": "Cmc2_1", "lattice_lengths_A": [8.874, 5.489, 4.849], "face": "(110)", "cells_in_the_ending": 1, "outer_planes_before_relaxing": "SiN, O at 0.6 Å, N at 1.2 Å, Si₂ at 1.6 Å", "on_the_relaxed_bare_face": "each element's outermost atom lies at a depth of 0.0 Å for N, 0.4 Å for Si and 0.5 Å for O", "hse06_gap_eV": 6.65, "r2scan_rvv10_gap_without_spin_orbit_coupling_eV": 5.54, "spin_orbit_coupling_included": false, "bare_ionisation_energy_eV": 7.83, "bare_electron_affinity_eV": 1.18}, "film": {"formula": "LaBO3", "space_group": "Pnma", "lattice_lengths_A": [5.806, 5.108, 8.235], "face": "(101)", "cells_in_the_ending": 1, "outer_planes_before_relaxing": "O₂, LaB at 0.4 Å, LaO₂ at 0.9 Å, BO at 1.2 Å", "on_the_relaxed_bare_face": "each element's outermost atom lies at a depth of 0.0 Å for O, 0.4 Å for B and 0.5 Å for La", "note": "The lattice lengths are the unstrained crystal's, and the bare levels the strained film's.", "hse06_gap_eV": 6.73, "r2scan_rvv10_gap_without_spin_orbit_coupling_eV": 5.33, "spin_orbit_coupling_included": true, "bare_ionisation_energy_eV": 6.82, "bare_electron_affinity_eV": 0.09}, "fit": "1 cell of LaBO₃(101) on 2 of Si₂N₂O(110), with [010] along [1-10], in 50.6 Å² and 160 atoms; the film is strained by +2.1% and −3.8% in the plane and +0.9% along its normal", "values": {"valence_offset_eV": -1.62, "conduction_offset_eV": -1.54, "work_of_separation_J_per_m2": 2.18, "shortest_distance_across_A": 1.7, "interface_dipole_eV": -2.63, "alignment": "staggered (type II), with the lower conduction edge in LaBO₃ and the higher valence edge in Si₂N₂O"}, "standard_errors": {}, "definitions": {"valence_offset_eV": "The film's valence edge less the substrate's.", "conduction_offset_eV": "The film's conduction edge less the substrate's.", "work_of_separation_J_per_m2": "The energy to part the interface into two relaxed slabs, with the film still strained.", "shortest_distance_across_A": "The shortest distance between an atom of the substrate and one of the film.", "interface_dipole_eV": "How far joining raises the film's levels against the substrate's, from where a common vacuum level puts them."}, "search": ["the learned potential PET-MAD, with D3's dispersion, relaxed 32 placings, and has a work of separation of 2.19 J/m² for this one", "Si₂N₂O ends, before relaxing and in one cell of its face, in SiN, O at 0.6 Å, N at 1.2 Å, Si₂ at 1.6 Å", "LaBO₃ ends, before relaxing and in one cell of its face, in O₂, LaB at 0.4 Å, LaO₂ at 0.9 Å, BO at 1.2 Å"], "other_endings": [], "bonding": "shortest distance across 1.70 Å (O–Si, the film's atom first); contacts within 1.17 times their covalent radii and 0.7 Å of both atoms' shortest: O–Si 4.0 per nm² at 1.70–1.71 Å, La–N 4.0 per nm² at 2.35–2.52 Å", "structure": {"cell_A": [[0.0, 5.217, 0.0], [-9.698, 0.0, 0.0], [0.0, 0.0, 50.4]], "symbols": "N Si O N Si Si N O Si N N Si O N Si Si N O Si N N Si O N Si Si N O Si N N Si O N Si Si N O Si N N Si O N Si Si N O Si N N Si O N Si Si N O Si N N Si O N Si Si N O Si N N Si O N Si Si N O Si N O O La B O O La O B O O B O La O O B La O O O O La B O O La O B O O B O La O O B La O O O O La B O O La O B O O B O La O O B La O O O O La B O O La O B O O B O La O O B La O O", "substrate_atoms": 80, "positions_from_the_learned_potential_A": [[-4.12, 2.26, 6.81], [-2.62, 2.62, 7.23], [-2.03, 4.1, 7.34], [-1.67, 1.46, 7.97], [-9.67, 1.68, 8.21], [-2.42, 0.01, 8.49], [-4.1, 0.19, 8.78], [-4.63, 2.77, 9.45], [-0.0, 4.31, 9.9], [-1.68, 4.71, 9.96], [-4.1, 4.51, 11.44], [-2.43, 4.88, 11.5], [-2.17, 1.17, 12.03], [-1.68, 3.77, 12.59], [-0.0, 4.01, 12.91], [-2.43, 2.33, 13.15], [-4.1, 2.56, 13.46], [-4.59, 5.16, 14.02], [-0.0, 1.45, 14.56], [-1.68, 1.84, 14.62], [-4.1, 1.61, 16.1], [-2.43, 1.99, 16.17], [-2.17, 3.5, 16.7], [-1.68, 0.89, 17.26], [-0.0, 1.12, 17.58], [-2.43, 4.66, 17.82], [-4.1, 4.89, 18.13], [-4.59, 2.27, 18.69], [-9.69, 3.78, 19.24], [-1.67, 4.16, 19.28], [-4.08, 3.9, 20.74], [-2.42, 4.34, 20.81], [-2.25, 0.69, 21.22], [-1.66, 3.28, 21.95], [-9.68, 3.48, 22.28], [-2.4, 1.77, 22.43], [-4.05, 2.06, 22.85], [-4.58, 4.65, 23.23], [-0.05, 0.91, 23.88], [-1.68, 1.23, 23.84], [-8.97, 2.26, 6.81], [-7.47, 2.62, 7.23], [-6.88, 4.1, 7.34], [-6.52, 1.46, 7.97], [-4.82, 1.68, 8.21], [-7.27, 0.01, 8.49], [-8.95, 0.19, 8.78], [-9.48, 2.77, 9.45], [-4.85, 4.31, 9.9], [-6.53, 4.71, 9.96], [-8.95, 4.51, 11.44], [-7.28, 4.88, 11.5], [-7.02, 1.17, 12.03], [-6.52, 3.77, 12.59], [-4.85, 4.01, 12.91], [-7.27, 2.33, 13.15], [-8.95, 2.56, 13.46], [-9.44, 5.16, 14.02], [-4.85, 1.45, 14.56], [-6.52, 1.84, 14.62], [-8.95, 1.61, 16.1], [-7.27, 1.99, 16.17], [-7.02, 3.5, 16.7], [-6.52, 0.89, 17.26], [-4.85, 1.12, 17.58], [-7.27, 4.66, 17.82], [-8.95, 4.89, 18.13], [-9.44, 2.27, 18.69], [-4.86, 3.78, 19.22], [-6.52, 4.2, 19.3], [-8.95, 3.95, 20.78], [-7.27, 4.34, 20.86], [-7.04, 0.62, 21.45], [-6.52, 3.21, 21.9], [-4.85, 3.43, 22.2], [-7.26, 1.79, 22.58], [-8.94, 2.04, 22.86], [-9.35, 4.62, 23.41], [-4.94, 0.9, 23.76], [-6.48, 1.43, 24.04], [-1.06, 3.35, 43.58], [-1.05, 0.9, 43.59], [-3.09, 4.74, 43.1], [-1.55, 2.12, 43.21], [-5.19, 3.56, 42.73], [-5.21, 0.7, 42.75], [-9.16, 4.73, 42.44], [-2.68, 2.12, 42.4], [-5.82, 4.73, 42.42], [-8.43, 2.12, 41.95], [-6.96, 4.73, 41.64], [-9.4, 2.12, 41.0], [-2.84, 4.73, 40.83], [-6.19, 2.13, 41.01], [-0.25, 3.31, 40.56], [-0.25, 0.94, 40.56], [-4.02, 4.73, 40.12], [-2.48, 2.13, 39.99], [-4.56, 3.54, 39.69], [-4.57, 0.7, 39.71], [-7.42, 3.3, 38.88], [-7.42, 0.92, 38.87], [-9.47, 4.73, 38.53], [-7.95, 2.12, 38.42], [-1.98, 3.54, 38.0], [-2.02, 0.7, 38.04], [-5.75, 4.73, 37.73], [-9.08, 2.13, 37.66], [-2.56, 4.73, 37.61], [-5.13, 2.12, 37.09], [-3.58, 4.74, 36.7], [-6.15, 2.12, 36.18], [-9.33, 4.73, 36.12], [-2.96, 2.12, 36.06], [-6.74, 3.31, 35.78], [-6.69, 0.93, 35.75], [-0.76, 4.74, 35.36], [-8.92, 2.12, 35.24], [-1.29, 3.55, 34.9], [-1.33, 0.7, 34.93], [-4.2, 3.3, 34.1], [-4.17, 0.93, 34.07], [-6.27, 4.73, 33.76], [-4.73, 2.12, 33.64], [-8.46, 3.54, 33.22], [-8.5, 0.7, 33.25], [-2.53, 4.73, 32.94], [-5.86, 2.13, 32.87], [-9.04, 4.73, 32.82], [-1.91, 2.12, 32.3], [-0.36, 4.74, 31.91], [-2.93, 2.12, 31.39], [-6.11, 4.73, 31.34], [-9.44, 2.12, 31.28], [-3.52, 3.31, 31.0], [-3.47, 0.93, 30.96], [-7.23, 4.73, 30.56], [-5.71, 2.11, 30.45], [-7.79, 3.55, 30.1], [-7.77, 0.7, 30.11], [-0.92, 3.32, 29.35], [-0.94, 0.94, 29.2], [-3.05, 4.74, 29.03], [-1.49, 2.16, 28.87], [-5.27, 3.55, 28.54], [-5.24, 0.69, 28.32], [-8.98, 4.69, 28.11], [-2.67, 2.23, 28.19], [-5.81, 4.69, 28.0], [-8.34, 1.95, 27.45], [-6.83, 4.61, 27.09], [-9.18, 2.12, 26.39], [-2.61, 4.99, 26.6], [-6.18, 2.15, 26.48], [-0.21, 3.25, 26.29], [-9.3, 1.04, 25.5], [-3.78, 4.85, 25.93], [-2.36, 2.38, 25.78], [-4.39, 3.66, 25.81], [-4.31, 0.81, 25.35]], "relaxed_positions_A": [[-4.12, 2.26, 6.81], [-2.62, 2.62, 7.23], [-2.03, 4.1, 7.34], [-1.67, 1.46, 7.97], [-9.67, 1.68, 8.21], [-2.42, 0.01, 8.49], [-4.1, 0.19, 8.78], [-4.63, 2.77, 9.45], [-0.0, 4.31, 9.9], [-1.68, 4.71, 9.96], [-4.1, 4.51, 11.44], [-2.43, 4.88, 11.5], [-2.17, 1.17, 12.03], [-1.68, 3.77, 12.59], [-0.0, 4.01, 12.91], [-2.43, 2.33, 13.15], [-4.1, 2.56, 13.46], [-4.59, 5.16, 14.02], [-0.0, 1.45, 14.56], [-1.68, 1.84, 14.62], [-4.1, 1.61, 16.1], [-2.43, 1.99, 16.17], [-2.17, 3.5, 16.7], [-1.68, 0.89, 17.26], [-0.0, 1.12, 17.58], [-2.43, 4.66, 17.82], [-4.1, 4.89, 18.13], [-4.59, 2.27, 18.69], [-9.69, 3.78, 19.23], [-1.67, 4.16, 19.28], [-4.09, 3.9, 20.74], [-2.43, 4.35, 20.81], [-2.26, 0.7, 21.22], [-1.67, 3.29, 21.97], [-9.68, 3.49, 22.29], [-2.4, 1.77, 22.43], [-4.06, 2.06, 22.86], [-4.57, 4.65, 23.24], [-0.06, 0.9, 23.89], [-1.69, 1.22, 23.84], [-8.97, 2.26, 6.81], [-7.47, 2.62, 7.23], [-6.88, 4.1, 7.34], [-6.52, 1.46, 7.97], [-4.82, 1.68, 8.21], [-7.27, 0.01, 8.49], [-8.95, 0.19, 8.78], [-9.48, 2.77, 9.45], [-4.85, 4.31, 9.9], [-6.53, 4.71, 9.96], [-8.95, 4.51, 11.44], [-7.28, 4.88, 11.5], [-7.02, 1.17, 12.03], [-6.52, 3.77, 12.59], [-4.85, 4.01, 12.91], [-7.27, 2.33, 13.15], [-8.95, 2.56, 13.46], [-9.44, 5.16, 14.02], [-4.85, 1.45, 14.56], [-6.52, 1.84, 14.62], [-8.95, 1.61, 16.1], [-7.27, 1.99, 16.17], [-7.02, 3.5, 16.7], [-6.52, 0.89, 17.26], [-4.85, 1.12, 17.58], [-7.27, 4.66, 17.82], [-8.95, 4.89, 18.13], [-9.44, 2.27, 18.69], [-4.86, 3.78, 19.22], [-6.53, 4.2, 19.31], [-8.95, 3.96, 20.79], [-7.28, 4.35, 20.86], [-7.04, 0.63, 21.45], [-6.52, 3.23, 21.93], [-4.85, 3.44, 22.2], [-7.27, 1.8, 22.58], [-8.94, 2.04, 22.88], [-9.35, 4.62, 23.43], [-4.94, 0.9, 23.76], [-6.49, 1.42, 24.04], [-1.09, 3.36, 43.57], [-1.08, 0.91, 43.58], [-3.12, 4.75, 43.1], [-1.58, 2.13, 43.2], [-5.23, 3.56, 42.72], [-5.24, 0.7, 42.74], [-9.19, 4.74, 42.43], [-2.71, 2.12, 42.4], [-5.85, 4.74, 42.42], [-8.46, 2.13, 41.95], [-6.99, 4.74, 41.64], [-9.43, 2.13, 41.0], [-2.87, 4.74, 40.82], [-6.22, 2.13, 41.0], [-0.28, 3.32, 40.56], [-0.28, 0.94, 40.56], [-4.05, 4.74, 40.11], [-2.51, 2.13, 39.98], [-4.59, 3.55, 39.69], [-4.6, 0.71, 39.71], [-7.45, 3.31, 38.88], [-7.45, 0.93, 38.86], [-9.5, 4.73, 38.53], [-7.98, 2.12, 38.42], [-2.01, 3.55, 38.0], [-2.05, 0.7, 38.03], [-5.78, 4.73, 37.72], [-9.11, 2.14, 37.65], [-2.59, 4.73, 37.6], [-5.16, 2.12, 37.08], [-3.61, 4.75, 36.69], [-6.18, 2.13, 36.17], [-9.36, 4.74, 36.12], [-2.99, 2.13, 36.06], [-6.77, 3.31, 35.77], [-6.72, 0.94, 35.74], [-0.79, 4.74, 35.35], [-8.95, 2.13, 35.23], [-1.32, 3.56, 34.89], [-1.36, 0.71, 34.93], [-4.23, 3.31, 34.1], [-4.2, 0.94, 34.06], [-6.3, 4.73, 33.76], [-4.76, 2.12, 33.63], [-8.49, 3.55, 33.21], [-8.53, 0.7, 33.25], [-2.56, 4.73, 32.93], [-5.89, 2.14, 32.87], [-9.07, 4.73, 32.82], [-1.94, 2.12, 32.29], [-0.39, 4.75, 31.91], [-2.96, 2.13, 31.39], [-6.15, 4.74, 31.33], [-9.47, 2.13, 31.27], [-3.55, 3.31, 30.99], [-3.5, 0.94, 30.96], [-7.27, 4.74, 30.56], [-5.73, 2.12, 30.43], [-7.82, 3.56, 30.11], [-7.81, 0.71, 30.12], [-0.95, 3.32, 29.35], [-0.96, 0.95, 29.18], [-3.08, 4.74, 29.0], [-1.52, 2.17, 28.86], [-5.3, 3.57, 28.54], [-5.27, 0.71, 28.31], [-9.0, 4.69, 28.09], [-2.7, 2.24, 28.18], [-5.83, 4.71, 27.99], [-8.36, 1.98, 27.46], [-6.85, 4.63, 27.08], [-9.2, 2.13, 26.4], [-2.62, 5.0, 26.59], [-6.21, 2.15, 26.43], [-0.24, 3.26, 26.29], [-9.33, 1.05, 25.53], [-3.79, 4.85, 25.92], [-2.38, 2.38, 25.77], [-4.4, 3.66, 25.81], [-4.33, 0.81, 25.36]], "largest_force_eV_per_A": 0.02}, "run_times": ["structure search with the learned potential PET-MAD and D3 (160 atoms): 718 s on 16 vCPUs (AMD EPYC).", "r²SCAN+rVV10 potentials and edges of a bulk crystal in our DFT code, 2 runs (10 to 20 atoms): 9 to 12 s each on 16 vCPUs (AMD EPYC).", "HSE06 band edges of a bulk crystal in our DFT code, 2 runs (10 to 20 atoms): 7 to 14 s each on 16 vCPUs (AMD EPYC).", "r²SCAN+rVV10 relaxation of a slab in our DFT code, 3 runs (80 to 160 atoms): 48 to 373 s each on 16 vCPUs (AMD EPYC).", "r²SCAN+rVV10 single point of a slab in our DFT code, 3 runs (80 to 160 atoms): 26 to 170 s each on 16 vCPUs (AMD EPYC, Intel Xeon)."]}